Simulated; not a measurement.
{"formula": "Ra2AcRuO6", "space_group": "C2/m", "property": "magnetic ground state among collinear orders", "method": {"name": "r²SCAN", "program": "dft", "known_error": "On insulators without a U in our tests, it told rightly whether a magnet has a net moment or is an antiferromagnet in 124 of 135, missed measured ordered moments by 0.4 μB on average, and gave an order to 9 of 22 that really have none."}, "notes": ["The moments are spins alone, and a site's is that within a sphere whose radius is about 0.4 of its atom's shortest bond. That holds only a third to three quarters of a 4d or 5d ion's spin.", "A label such as O1 counts that element's sites, in the structure's order.", "The values with spin–orbit coupling rest on a further run, with no atom moved and the spins started along c. All the others leave it out.", "Nearly all the compounds of Ra from which the hull is built are copies of like elements' compounds, so a missing competing phase is likelier than usual.", "The magnetic orders were compared without spin–orbit coupling, which is strong on Ru, and can change which is lowest."], "caution": "Some of these results are doubtful; see the notes after them.", "structure": {"cell": {"a": 10.72, "b": 6.178, "c": 6.223, "beta": 125.29}, "sites": [["Ra", "4i", 0.2487, 0, 0.7474], ["Ac", "2a", 0, 0, 0], ["Ru", "2d", 0, 0.5, 0.5], ["O", "4i", 0.2769, 0, 0.2424], ["O", "8j", 0.018, 0.2753, 0.2958]], "relaxed_in": "r²SCAN", "starting_structure": "a guess, made by putting other elements into another crystal's structure, with its cell estimated from like compounds, by learned potentials and a fit to DFT's volumes"}, "values": {"magnetic_order": "antiferromagnetic", "kind_of_order_is_decided_in_this_method": true, "net_moment_μB_per_formula_unit": 0.0, "site_moments_μB": {"Ru": [1.63, -1.63], "O1": [0.09, -0.09], "O2": [0.1, -0.1]}, "with_spin_orbit": {"sizes_of_spin_moments_μB": {"Ru": 1.62}}, "without_it_on_the_same_k_points": {"sizes_of_spin_moments_μB": {"Ru": 1.63}}, "list_of_orders": [{"order": "the ground state's order (spins opposed in 4/5 of the Ru–Ru pairs at 6.19 Å and none at 6.22 Å)", "energy_meV_per_magnetic_atom": -30}, {"order": "spins opposed in 3/5 of the Ru–Ru pairs at 6.19 Å and all at 6.22 Å", "energy_meV_per_magnetic_atom": -30}, {"order": "spins opposed in 3/5 of the Ru–Ru pairs at 6.19 Å and none at 6.22 Å", "energy_meV_per_magnetic_atom": -24}, {"order": "spins opposed in 2/5 of the Ru–Ru pairs at 6.19 Å and all at 6.22 Å", "energy_meV_per_magnetic_atom": -23}, {"order": "parallel spins", "energy_meV_per_magnetic_atom": 0}]}, "ground_state": {"method": "r²SCAN", "program": "dft", "energy_above_hull_meV_per_atom": 0}, "notes_on_the_results": {"notes": ["By their coarse meshes of k-points, the list's energies can be several meV off.", "Spins are opposed in 4/5 of the Ru–Ru pairs at 6.19 Å and in none at 6.22 Å. The spins form alternating (100) layers, 4.4 Å apart. With its spins parallel, the net moment is 3.00 μB per formula unit, which counts the spin outside the spheres too.", "This is the lowest state found from seven collinear starts. The list's distances and energies, per Ru, are from rougher runs with fewer k-points, on the structure relaxed from parallel spins. With the full k-points, and relaxed only where that promised a gain, this state lies 30 meV per Ru below parallel spins. Relaxing this order promised next to no gain, so its structure is the one to which the parallel start relaxed. The list leaves out the state without moments, which lies at +1088.", "Without a U, the gap in r²SCAN of a compound with moments on an open d shell can be several times too narrow."]}}